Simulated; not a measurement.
{"material": "I4₁/a CaZnF₄(101) on P6₃/mmc WS₂(0001)", "family": "junctions of semiconductors and insulators", "design": {"substrate": "WS2", "film": "CaZnF4", "fit": 1}, "method": "One abrupt interface between two stoichiometric slabs in vacuum, at 0 K, with the film strained to the substrate. Indices are on the axes of each space group's standard setting. Each crystal was relaxed beforehand in r²SCAN+rVV10 in VASP. The learned potential PET-MAD ranked its faces and endings, and with D3 chose the arrangement, and but for magnetic metals and some other magnets set the film's thinning and inner displacements and each slab's far face, which DFT holds as they are. r²SCAN+rVV10 in our DFT code (PAW, 480 eV, dipole correction) relaxed up to 6 Å on each side of the interface, and the same atoms of each slab alone, for up to three pairs of endings. The values are those of the pair with the highest work of separation less the cost of its two cuts, which is the potential's less what the bare slabs gain in DFT. Band edges are those of the unstrained bulk crystals in HSE06, plus any spin–orbit shift from r²SCAN in VASP, lined up by the atoms' potentials in each slab's middle, and followed to the interface along any field there.", "check_against_measurements": {"summary": "The valence offsets were compared with published measurements on 103 pairs, whatever face was measured, and the conduction offsets on 40, many of them derived from measured gaps. They were 0.91 and 0.93 eV off (root mean square). Half of the valence offsets were within 0.38 eV, but 19 missed by over 1 eV, and the worst by 3.9 eV. Sorted afterwards, those with a face that is said to be made neutral by a partly filled plane, or with a warning of a field, did no better than predicting no change, and those with a gap of over 6 eV were about 1.2 eV off. The work and the dipole are unchecked. About a fifth of the library was added after this comparison: most of its magnets, ordered alloys and semimetals, every crystal of over 24 atoms, and those with Pr, Nd or a noble gas.", "properties": {"valence offset": {"bar": "missed, with a mean error in a change of 0.92 eV, against a bar of 0.35 and 1.76 for predicting no change", "least_change_taken_as_resolved": "0.95 eV"}, "conduction offset": {"bar": "missed, with a mean error in a change of 0.70 eV, against a bar of 0.35 and 1.42 for predicting no change", "least_change_taken_as_resolved": "0.95 eV"}}}, "known_limit": "Our DFT code often warns that a k-mesh, which is shifted off Γ, lacks the crystal's symmetry. For 107 bulk crystals with that warning, the HSE06 gaps were within 0.1 eV of VASP's. Its effect on the slabs is untested.", "warnings": ["Nothing tests how far the two crystals would react in time, or whether this interface could be grown. Other faces, endings or oxygen contents can give very different values."], "caution": "Some of these results are doubtful; see the notes after them.", "substrate": {"formula": "WS2", "space_group": "P6_3/mmc", "lattice_lengths_A": [3.167, 3.167, 12.419], "face": "(0001)", "cells_in_the_ending": 1, "outer_planes_before_relaxing": "S, W at 1.6 Å", "on_the_relaxed_bare_face": "each element's outermost atom lies at a depth of 0.0 Å for S and 1.6 Å for W", "hse06_gap_eV": 1.5, "r2scan_rvv10_gap_without_spin_orbit_coupling_eV": 1.11, "spin_orbit_coupling_included": true, "bare_ionisation_energy_eV": 5.45, "bare_electron_affinity_eV": 3.95}, "film": {"formula": "CaZnF4", "space_group": "I4_1/a", "lattice_lengths_A": [5.239, 5.239, 10.921], "face": "(101)", "cells_in_the_ending": 1, "outer_planes_before_relaxing": "F, Zn at 0.4 Å, F at 0.9 Å, F at 1.2 Å", "on_the_relaxed_bare_face": "each element's outermost atom lies at a depth of 0.0 Å for F, 0.7 Å for Zn and 1.2 Å for Ca", "note": "The lattice lengths are the unstrained crystal's, and the bare levels the strained film's.", "hse06_gap_eV": 7.82, "r2scan_rvv10_gap_without_spin_orbit_coupling_eV": 6.02, "spin_orbit_coupling_included": true, "bare_ionisation_energy_eV": 10.22, "bare_electron_affinity_eV": 2.4}, "fit": "2 cells of CaZnF₄(101) on 8 of WS₂(0001), with [010] along [1-100], in 69.5 Å² and 192 atoms; the film is strained by +4.7% and +4.6% in the plane and −4.1% along its normal", "values": {"valence_offset_eV": -4.46, "conduction_offset_eV": 1.86, "work_of_separation_J_per_m2": 0.32, "shortest_distance_across_A": 2.75, "interface_dipole_eV": 0.31, "alignment": "straddling (type I), with the lower conduction edge in WS₂ and the higher valence edge in WS₂"}, "standard_errors": {"work_of_separation_J_per_m2": 0.01, "valence_offset_eV": 0.48, "conduction_offset_eV": 0.48, "interface_dipole_eV": 0.17, "shortest_distance_across_A": 0.06}, "definitions": {"valence_offset_eV": "The film's valence edge less the substrate's.", "conduction_offset_eV": "The film's conduction edge less the substrate's.", "work_of_separation_J_per_m2": "The energy to part the interface into two relaxed slabs, with the film still strained.", "shortest_distance_across_A": "The shortest distance between an atom of the substrate and one of the film.", "interface_dipole_eV": "How far joining raises the film's levels against the substrate's, from where a common vacuum level puts them.", "standard_errors": "Rough allowances for tied endings, a field in a slab, charge in r²SCAN's bands or a semimetal's gap on the k-mesh. They aren't statistical, and leave out the method's own error."}, "search": ["the learned potential PET-MAD, with D3's dispersion, relaxed 32 placings of 2 pairs of endings, and has a work of separation of 0.34 J/m² for this one", "WS₂ ends, before relaxing and in one cell of its face, in S, W at 1.6 Å", "CaZnF₄ ends, before relaxing and in one cell of its face, in F, Zn at 0.4 Å, F at 0.9 Å, F at 1.2 Å"], "other_endings": ["in the same DFT with CaZnF₄ ending in CaF, F at 0.5 Å, F at 0.8 Å, Zn at 1.3 Å, which ranks 0.02 J/m² behind: valence offset −3.49 eV, conduction offset +2.83 eV, dipole −0.03 eV and work of separation 0.34 J/m², with a bare ionisation energy of 8.92 eV for CaZnF₄ and F–S nearest across (its joined cell's furthest atom, of F, moved 0.70 Å; less sure, for a rearranged bare slab)", "another pair of endings ties with the first, in this ranking or in the potential's alone, so its values could have come first"], "bonding": "shortest distance across 2.75 Å (F–S, the film's atom first); contacts within 1.17 times their covalent radii and 0.7 Å of both atoms' shortest: none", "structure": {"cell_A": [[0.0, 5.486, 0.0], [-12.67, 0.0, 0.0], [0.0, 0.0, 56.0]], "symbols": "S W S S W S S W S S W S S W S S W S S W S S W S S W S S W S S W S S W S S W S S W S S W S S W S S W S S W S S W S S W S S W S S W S S W S S W S S W S S W S S W S S W S S W S S W S S W S S W S F Zn F F Ca F F Ca F F Zn F F Zn F F Ca F F Ca F F Zn F F Zn F F Ca F F Ca F F Zn F F Zn F F Ca F F Ca F F Zn F F Zn F F Ca F F Ca F F Zn F F Zn F F Ca F F Ca F F Zn F F Zn F F Ca F F Ca F F Zn F F Zn F F Ca F F Ca F F Zn F", "substrate_atoms": 96, "positions_from_the_learned_potential_A": [[-7.92, 0.91, 7.29], [-9.5, 1.83, 8.85], [-7.92, 0.91, 10.41], [-9.5, 1.83, 13.47], [-7.92, 0.91, 15.03], [-9.5, 1.83, 16.59], [-7.92, 0.91, 19.68], [-9.5, 1.83, 21.24], [-7.92, 0.91, 22.8], [-9.49, 5.49, 25.82], [-7.9, 4.56, 27.36], [-9.47, 0.02, 28.92], [-9.5, 3.66, 7.29], [-11.09, 4.57, 8.85], [-9.5, 3.66, 10.41], [-11.09, 4.57, 13.47], [-9.5, 3.66, 15.03], [-11.09, 4.57, 16.59], [-9.5, 3.66, 19.68], [-11.09, 4.57, 21.24], [-9.5, 3.66, 22.8], [-11.07, 2.74, 25.83], [-9.48, 1.83, 27.37], [-11.06, 2.74, 28.94], [-4.75, 0.91, 7.29], [-6.34, 1.83, 8.85], [-4.75, 0.91, 10.41], [-6.33, 1.83, 13.47], [-4.75, 0.91, 15.03], [-6.33, 1.83, 16.59], [-4.75, 0.91, 19.68], [-6.33, 1.83, 21.24], [-4.75, 0.91, 22.8], [-6.32, 5.48, 25.79], [-4.73, 4.55, 27.34], [-6.31, 5.48, 28.91], [-6.33, 3.66, 7.29], [-7.92, 4.57, 8.85], [-6.33, 3.66, 10.41], [-7.92, 4.57, 13.47], [-6.33, 3.66, 15.03], [-7.92, 4.57, 16.59], [-6.33, 3.66, 19.68], [-7.92, 4.57, 21.24], [-6.33, 3.66, 22.8], [-7.91, 2.74, 25.8], [-6.31, 1.83, 27.35], [-7.88, 2.74, 28.92], [-1.58, 0.91, 7.29], [-3.17, 1.83, 8.85], [-1.58, 0.91, 10.41], [-3.17, 1.83, 13.47], [-1.58, 0.91, 15.03], [-3.17, 1.83, 16.59], [-1.58, 0.91, 19.68], [-3.17, 1.83, 21.24], [-1.58, 0.91, 22.8], [-3.14, 5.48, 25.8], [-1.56, 4.56, 27.37], [-3.16, 5.46, 28.9], [-3.17, 3.66, 7.29], [-4.75, 4.57, 8.85], [-3.17, 3.66, 10.41], [-4.75, 4.57, 13.47], [-3.17, 3.66, 15.03], [-4.75, 4.57, 16.59], [-3.17, 3.66, 19.68], [-4.75, 4.57, 21.24], [-3.17, 3.66, 22.8], [-4.73, 2.73, 25.79], [-3.15, 1.82, 27.36], [-4.74, 2.74, 28.92], [-11.08, 0.91, 7.29], [-0.0, 1.83, 8.85], [-11.09, 0.91, 10.41], [-12.67, 1.83, 13.47], [-11.09, 0.91, 15.03], [-12.67, 1.83, 16.59], [-11.09, 0.91, 19.68], [-12.67, 1.83, 21.24], [-11.09, 0.91, 22.8], [-12.64, 5.48, 25.82], [-11.07, 4.57, 27.39], [-12.66, 5.48, 28.94], [-12.67, 3.66, 7.29], [-1.58, 4.57, 8.85], [-12.67, 3.66, 10.41], [-1.58, 4.57, 13.47], [-0.0, 3.66, 15.03], [-1.58, 4.57, 16.59], [-0.0, 3.66, 19.68], [-1.58, 4.57, 21.24], [-0.0, 3.66, 22.8], [-1.56, 2.73, 25.82], [-12.65, 1.82, 27.39], [-1.58, 2.74, 28.94], [-11.81, 4.22, 48.71], [-10.59, 5.33, 47.83], [-8.38, 1.6, 47.84], [-8.89, 4.53, 47.53], [-6.79, 0.22, 47.27], [-11.13, 1.57, 47.27], [-11.31, 4.28, 46.13], [-9.21, 2.72, 46.17], [-7.05, 3.83, 45.74], [-7.7, 1.06, 45.29], [-11.92, 0.21, 44.9], [-10.49, 1.48, 44.58], [-9.32, 4.03, 44.22], [-8.06, 5.42, 43.76], [-12.01, 4.56, 43.37], [-6.47, 4.54, 43.02], [-10.59, 2.78, 42.65], [-8.5, 1.43, 42.56], [-8.89, 4.09, 41.64], [-6.8, 2.74, 41.56], [-10.92, 0.98, 41.19], [-11.71, 3.71, 40.84], [-9.35, 0.09, 40.47], [-8.06, 1.44, 39.98], [-6.96, 4.08, 39.7], [-12.0, 2.69, 39.21], [-9.64, 4.56, 38.84], [-10.44, 1.8, 38.49], [-8.22, 2.78, 38.12], [-6.13, 1.43, 38.03], [-6.52, 4.09, 37.11], [-10.76, 5.48, 37.03], [-8.55, 0.98, 36.66], [-9.34, 3.71, 36.31], [-6.93, 0.13, 35.99], [-12.02, 4.25, 35.44], [-10.86, 1.35, 35.11], [-9.46, 2.65, 34.72], [-7.32, 4.57, 34.36], [-7.94, 1.84, 33.9], [-12.09, 0.16, 33.54], [-10.2, 4.03, 33.53], [-10.12, 1.23, 32.43], [-8.2, 5.45, 32.44], [-6.19, 1.41, 31.9], [-6.23, 4.39, 31.9], [-10.93, 2.92, 31.76], [-9.32, 3.85, 31.21], [-5.47, 1.47, 48.71], [-4.25, 2.58, 47.83], [-2.04, 4.34, 47.84], [-2.56, 1.78, 47.53], [-0.45, 2.97, 47.27], [-4.79, 4.32, 47.27], [-4.98, 1.54, 46.13], [-2.87, 5.46, 46.17], [-0.72, 1.09, 45.74], [-1.36, 3.81, 45.29], [-5.59, 2.95, 44.9], [-4.16, 4.23, 44.58], [-2.98, 1.29, 44.22], [-1.73, 2.68, 43.76], [-5.68, 1.81, 43.37], [-0.14, 1.8, 43.02], [-4.26, 0.04, 42.65], [-2.16, 4.17, 42.56], [-2.56, 1.35, 41.64], [-0.46, 5.48, 41.56], [-4.58, 3.72, 41.19], [-5.37, 0.97, 40.84], [-3.02, 2.83, 40.47], [-1.72, 4.18, 39.98], [-0.62, 1.33, 39.7], [-5.66, 5.43, 39.21], [-3.31, 1.81, 38.84], [-4.1, 4.54, 38.49], [-1.89, 0.04, 38.12], [-12.46, 4.17, 38.03], [-0.19, 1.35, 37.11], [-4.42, 2.74, 37.03], [-2.21, 3.72, 36.66], [-3.0, 0.97, 36.31], [-0.59, 2.88, 35.97], [-5.78, 1.58, 35.49], [-4.53, 4.08, 35.12], [-3.12, 5.35, 34.74], [-0.97, 1.87, 34.32], [-1.56, 4.62, 33.92], [-5.78, 2.89, 33.56], [-3.99, 1.23, 33.63], [-3.73, 4.05, 32.47], [-1.79, 2.8, 32.39], [-12.47, 4.14, 31.91], [-12.58, 1.63, 31.84], [-4.62, 0.23, 31.88], [-3.1, 1.31, 31.29]], "relaxed_positions_A": [[-7.92, 0.91, 7.29], [-9.5, 1.83, 8.85], [-7.92, 0.91, 10.41], [-9.5, 1.83, 13.47], [-7.92, 0.91, 15.03], [-9.5, 1.83, 16.59], [-7.92, 0.91, 19.68], [-9.5, 1.83, 21.24], [-7.92, 0.91, 22.8], [-9.49, 5.49, 25.94], [-7.9, 4.56, 27.49], [-9.46, 0.02, 29.06], [-9.5, 3.66, 7.29], [-11.09, 4.57, 8.85], [-9.5, 3.66, 10.41], [-11.09, 4.57, 13.47], [-9.5, 3.66, 15.03], [-11.09, 4.57, 16.59], [-9.5, 3.66, 19.68], [-11.09, 4.57, 21.24], [-9.5, 3.66, 22.8], [-11.07, 2.75, 25.96], [-9.47, 1.83, 27.5], [-11.06, 2.74, 29.07], [-4.75, 0.91, 7.29], [-6.34, 1.83, 8.85], [-4.75, 0.91, 10.41], [-6.33, 1.83, 13.47], [-4.75, 0.91, 15.03], [-6.33, 1.83, 16.59], [-4.75, 0.91, 19.68], [-6.33, 1.83, 21.24], [-4.75, 0.91, 22.8], [-6.32, 5.47, 25.91], [-4.73, 4.55, 27.46], [-6.3, 5.48, 29.03], [-6.33, 3.66, 7.29], [-7.92, 4.57, 8.85], [-6.33, 3.66, 10.41], [-7.92, 4.57, 13.47], [-6.33, 3.66, 15.03], [-7.92, 4.57, 16.59], [-6.33, 3.66, 19.68], [-7.92, 4.57, 21.24], [-6.33, 3.66, 22.8], [-7.9, 2.74, 25.92], [-6.31, 1.82, 27.46], [-7.87, 2.73, 29.05], [-1.58, 0.91, 7.29], [-3.17, 1.83, 8.85], [-1.58, 0.91, 10.41], [-3.17, 1.83, 13.47], [-1.58, 0.91, 15.03], [-3.17, 1.83, 16.59], [-1.58, 0.91, 19.68], [-3.17, 1.83, 21.24], [-1.58, 0.91, 22.8], [-3.14, 5.47, 25.91], [-1.56, 4.56, 27.49], [-3.16, 5.46, 29.02], [-3.17, 3.66, 7.29], [-4.75, 4.57, 8.85], [-3.17, 3.66, 10.41], [-4.75, 4.57, 13.47], [-3.17, 3.66, 15.03], [-4.75, 4.57, 16.59], [-3.17, 3.66, 19.68], [-4.75, 4.57, 21.24], [-3.17, 3.66, 22.8], [-4.72, 2.72, 25.9], [-3.15, 1.81, 27.48], [-4.73, 2.73, 29.04], [-11.08, 0.91, 7.29], [-0.0, 1.83, 8.85], [-11.09, 0.91, 10.41], [-12.67, 1.83, 13.47], [-11.09, 0.91, 15.03], [-12.67, 1.83, 16.59], [-11.09, 0.91, 19.68], [-12.67, 1.83, 21.24], [-11.09, 0.91, 22.8], [-12.64, 5.48, 25.94], [-11.07, 4.58, 27.52], [-12.66, 5.48, 29.07], [-12.67, 3.66, 7.29], [-1.58, 4.57, 8.85], [-12.67, 3.66, 10.41], [-1.58, 4.57, 13.47], [0.0, 3.66, 15.03], [-1.58, 4.57, 16.59], [0.0, 3.66, 19.68], [-1.58, 4.57, 21.24], [0.0, 3.66, 22.8], [-1.55, 2.73, 25.94], [-12.65, 1.82, 27.51], [-1.58, 2.74, 29.06], [-11.83, 4.22, 48.74], [-10.61, 5.33, 47.86], [-8.4, 1.61, 47.87], [-8.92, 4.53, 47.56], [-6.81, 0.23, 47.3], [-11.15, 1.58, 47.3], [-11.34, 4.29, 46.17], [-9.23, 2.72, 46.2], [-7.07, 3.84, 45.77], [-7.72, 1.07, 45.32], [-11.95, 0.21, 44.93], [-10.52, 1.49, 44.61], [-9.34, 4.04, 44.25], [-8.09, 5.42, 43.79], [-12.04, 4.56, 43.4], [-6.5, 4.55, 43.05], [-10.62, 2.79, 42.68], [-8.52, 1.43, 42.59], [-8.92, 4.09, 41.67], [-6.82, 2.74, 41.59], [-10.94, 0.98, 41.22], [-11.73, 3.72, 40.87], [-9.38, 0.09, 40.5], [-8.08, 1.45, 40.01], [-6.98, 4.08, 39.73], [-12.02, 2.7, 39.24], [-9.67, 4.56, 38.87], [-10.46, 1.8, 38.52], [-8.25, 2.79, 38.15], [-6.15, 1.43, 38.06], [-6.55, 4.09, 37.14], [-10.78, 5.48, 37.06], [-8.57, 0.98, 36.69], [-9.36, 3.72, 36.34], [-6.96, 0.12, 35.99], [-12.11, 4.32, 35.53], [-10.88, 1.34, 35.17], [-9.48, 2.62, 34.76], [-7.35, 4.59, 34.37], [-7.94, 1.86, 33.93], [-12.08, 0.15, 33.58], [-10.38, 3.91, 33.62], [-10.1, 1.19, 32.5], [-8.12, 5.53, 32.41], [-6.19, 1.42, 31.93], [-6.18, 4.41, 31.95], [-10.91, 2.9, 31.83], [-9.27, 3.83, 31.36], [-5.5, 1.48, 48.74], [-4.28, 2.59, 47.86], [-2.07, 4.35, 47.87], [-2.58, 1.79, 47.56], [-0.48, 2.97, 47.3], [-4.82, 4.32, 47.3], [-5.0, 1.54, 46.17], [-2.9, 5.46, 46.2], [-0.74, 1.09, 45.77], [-1.39, 3.81, 45.32], [-5.61, 2.96, 44.93], [-4.18, 4.23, 44.61], [-3.01, 1.29, 44.25], [-1.75, 2.68, 43.79], [-5.7, 1.82, 43.4], [-0.16, 1.8, 43.05], [-4.28, 0.05, 42.68], [-2.19, 4.18, 42.59], [-2.58, 1.35, 41.67], [-0.49, 5.48, 41.59], [-4.61, 3.73, 41.22], [-5.4, 0.97, 40.87], [-3.04, 2.84, 40.5], [-1.75, 4.19, 40.01], [-0.65, 1.34, 39.73], [-5.69, 5.44, 39.24], [-3.33, 1.82, 38.87], [-4.13, 4.55, 38.52], [-1.91, 0.05, 38.15], [-12.49, 4.18, 38.06], [-0.21, 1.35, 37.14], [-4.45, 2.74, 37.06], [-2.24, 3.73, 36.69], [-3.03, 0.97, 36.34], [-0.62, 2.87, 35.99], [-5.84, 1.61, 35.55], [-4.56, 4.08, 35.18], [-3.13, 5.34, 34.77], [-0.99, 1.88, 34.35], [-1.56, 4.64, 33.95], [-5.78, 2.89, 33.6], [-4.1, 1.17, 33.71], [-3.72, 4.04, 32.57], [-1.75, 2.85, 32.41], [-12.48, 4.15, 31.92], [-12.55, 1.65, 31.9], [-4.6, 0.23, 31.94], [-3.07, 1.31, 31.42]], "largest_force_eV_per_A": 0.052}, "notes_on_the_results": {"warnings": ["In the slab of CaZnF₄, the elements' potentials have shifted from the bulk's by amounts that differ by 0.33 eV, and their mean places its edges.", "The joined cell has rearranged, moving an atom of S in WS₂ by 1.9 Å, and another search could end elsewhere.", "Alone, the slab of WS₂ has rearranged, moving an atom of W by 1.8 Å, much as in the joined cell. Its bare levels are that slab's, and the work is measured against it."]}, "run_times": ["structure search with the learned potential PET-MAD and D3 (192 atoms): 354 s on 16 vCPUs (AMD EPYC).", "r²SCAN+rVV10 potentials and edges of a bulk crystal in our DFT code, 2 runs (6 to 12 atoms): 7 to 9 s each on 16 vCPUs (AMD EPYC).", "HSE06 band edges of a bulk crystal in our DFT code, 2 runs (6 to 12 atoms): 10 to 11 s each on 16 vCPUs (AMD EPYC).", "r²SCAN+rVV10 relaxation of a slab in our DFT code, 5 runs (96 to 192 atoms): 76 to 1,480 s each on 16 vCPUs (Intel Xeon).", "r²SCAN+rVV10 single point of a slab in our DFT code, 5 runs (96 to 192 atoms): 64 to 265 s each on 16 vCPUs (Intel Xeon)."]}